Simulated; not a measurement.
{"material": "Fd-3m La₂Sn₂O₇(100) on I4/mcm Ba₃SiO₅(001)", "family": "junctions of semiconductors and insulators", "design": {"substrate": "Ba3SiO5", "film": "La2Sn2O7", "fit": 1}, "method": "One abrupt interface between two stoichiometric slabs in vacuum, at 0 K, with the film strained to the substrate. Indices are on the axes of each space group's standard setting. Each crystal was relaxed beforehand in r²SCAN+rVV10 in VASP. The learned potential PET-MAD ranked its faces and endings, and with D3 chose the arrangement, and but for magnetic metals and some other magnets set the film's thinning and inner displacements and each slab's far face, which DFT holds as they are. r²SCAN+rVV10 in our DFT code (PAW, 480 eV, dipole correction) relaxed up to 6 Å on each side of the interface, and the same atoms of each slab alone, for up to three pairs of endings. The values are those of the pair whose joined cell has the lowest energy in that DFT, once their unlike far faces are allowed for. The joined cells have the same atoms, and what one far face costs more than another is taken from single points of the same method, on slabs as wide as one repeat of the ending, which have those far faces, as the potential relaxed them, under the same top. Band edges are those of the unstrained bulk crystals in HSE06, plus any spin–orbit shift, lined up by the atoms' potentials in each slab's middle, and followed to the interface along any field there. The spin–orbit shifts of Ba₃SiO₅ and La₂Sn₂O₇ are from r²SCAN in VASP.", "check_against_measurements": {"summary": "The valence offsets were compared with published measurements on 103 pairs, whatever face was measured, and the conduction offsets on 40, many of them derived from measured gaps. They were 0.91 and 0.93 eV off (root mean square). Half of the valence offsets were within 0.38 eV, but 19 missed by over 1 eV, and the worst by 3.9 eV. Sorted afterwards, those with a face that is said to be made neutral by a partly filled plane, or with a warning of a field, did no better than predicting no change, and those with a gap of over 6 eV were about 1.2 eV off. The work and the dipole are unchecked. About a fifth of the library was added after this comparison: most of its magnets, ordered alloys and semimetals, every crystal of over 24 atoms, and those with Pr, Nd or a noble gas.", "properties": {"valence offset": {"bar": "missed, with a mean error in a change of 0.92 eV, against a bar of 0.35 and 1.76 for predicting no change", "least_change_taken_as_resolved": "0.95 eV"}, "conduction offset": {"bar": "missed, with a mean error in a change of 0.70 eV, against a bar of 0.35 and 1.42 for predicting no change", "least_change_taken_as_resolved": "0.95 eV"}}}, "known_limit": "Our DFT code often warns that a k-mesh, which is shifted off Γ, lacks the crystal's symmetry. For 107 bulk crystals with that warning, the HSE06 gaps were within 0.1 eV of VASP's. Its effect on the slabs is untested.", "warnings": ["Nothing tests how far the two crystals would react in time, or whether this interface could be grown. Other faces, endings or oxygen contents can give very different values."], "caution": "Some of these results are doubtful; see the notes after them.", "substrate": {"formula": "Ba3SiO5", "space_group": "I4/mcm", "lattice_lengths_A": [7.252, 7.252, 11.241], "face": "(001)", "cells_in_the_ending": 1, "outer_planes_before_relaxing": "Ba₂O, O₄ at 1.8 Å, Ba₂Si₂ at 2.8 Å (the cut goes through a plane of Ba₄O₂, and leaves it partly filled, with Ba₂O)", "on_the_relaxed_bare_face": "each element's outermost atom lies at a depth of 0.0 Å for O, 0.0 Å for Ba and 2.6 Å for Si", "hse06_gap_eV": 4.94, "r2scan_rvv10_gap_without_spin_orbit_coupling_eV": 3.93, "spin_orbit_coupling_included": true, "bare_ionisation_energy_eV": 2.92, "bare_electron_affinity_eV": -2.02}, "film": {"formula": "La2Sn2O7", "space_group": "Fd-3m", "lattice_lengths_A": [10.705, 10.705, 10.705], "face": "(100)", "cells_in_the_ending": 1, "outer_planes_before_relaxing": "LaSn, O at 0.9 Å, O₅ at 1.3 Å, O at 1.8 Å (the cut goes through a plane of La₂Sn₂, and leaves it partly filled, with LaSn)", "on_the_relaxed_bare_face": "each element's outermost atom lies at a depth of 0.0 Å for O, 1.1 Å for La and 1.5 Å for Sn", "note": "The lattice lengths are the unstrained crystal's, and the bare levels the strained film's.", "hse06_gap_eV": 4.44, "r2scan_rvv10_gap_without_spin_orbit_coupling_eV": 3.54, "spin_orbit_coupling_included": true, "bare_ionisation_energy_eV": 6.9, "bare_electron_affinity_eV": 2.46}, "fit": "1 cell of La₂Sn₂O₇(100) on 1 of Ba₃SiO₅(001), with [01-1] along [100], in 52.6 Å² and 149 atoms; the film is strained by −4.2% and −4.2% in the plane and +3.9% along its normal", "values": {"valence_offset_eV": -0.54, "conduction_offset_eV": -1.03, "work_of_separation_J_per_m2": 2.18, "shortest_distance_across_A": 1.99, "interface_dipole_eV": 3.44, "alignment": "staggered (type II), with the lower conduction edge in La₂Sn₂O₇ and the higher valence edge in Ba₃SiO₅"}, "standard_errors": {"valence_offset_eV": 0.07, "conduction_offset_eV": 0.07, "interface_dipole_eV": 0.07}, "definitions": {"valence_offset_eV": "The film's valence edge less the substrate's.", "conduction_offset_eV": "The film's conduction edge less the substrate's.", "work_of_separation_J_per_m2": "The energy to part the interface into two relaxed slabs, with the film still strained.", "shortest_distance_across_A": "The shortest distance between an atom of the substrate and one of the film.", "interface_dipole_eV": "How far joining raises the film's levels against the substrate's, from where a common vacuum level puts them.", "standard_errors": "Rough allowances for tied endings, a field in a slab, charge in r²SCAN's bands or a semimetal's gap on the k-mesh. They aren't statistical, and leave out the method's own error."}, "search": ["the learned potential PET-MAD, with D3's dispersion, relaxed 64 placings of 3 pairs of endings, and has a work of separation of 2.17 J/m² for this one", "Ba₃SiO₅ ends, before relaxing and in one cell of its face, in Ba₂O, O₄ at 1.8 Å, Ba₂Si₂ at 2.8 Å (the cut goes through a plane of Ba₄O₂, and leaves it partly filled, with Ba₂O)", "La₂Sn₂O₇ ends, before relaxing and in one cell of its face, in LaSn, O at 0.9 Å, O₅ at 1.3 Å, O at 1.8 Å (the cut goes through a plane of La₂Sn₂, and leaves it partly filled, with LaSn)"], "other_endings": ["in the same DFT with La₂Sn₂O₇ ending in O, LaSn at 1.3 Å, O at 2.2 Å, O₄ at 2.7 Å (the cut goes through a plane of O₅, and leaves it partly filled, with O), which ranks 0.42 J/m² behind: valence offset −1.33 eV, conduction offset −1.83 eV, dipole +2.50 eV and work of separation 1.98 J/m², with a bare ionisation energy of 6.75 eV for La₂Sn₂O₇ and Sn–O nearest across (its joined cell's furthest atom, of Ba, moved 1.73 Å; less sure, for states deep in a bare slab's gap and a rearranged joined cell)", "in the same DFT with La₂Sn₂O₇ ending in O₂, LaSn at 1.3 Å, O at 2.2 Å, O₃ at 2.7 Å (the cut goes through a plane of O₅, and leaves it partly filled, with O₂), which ranks 1.09 J/m² behind: valence offset −3.11 eV, conduction offset −3.61 eV, dipole +2.91 eV and work of separation 1.29 J/m², with a bare ionisation energy of 8.94 eV for La₂Sn₂O₇ and La–O nearest across (its joined cell's furthest atom, of Ba, moved 1.43 Å; less sure, for states deep in a bare slab's gap, a rearranged joined cell and the start of a reaction or of mixing)"], "bonding": "shortest distance across 1.99 Å (Sn–O, the film's atom first); contacts within 1.17 times their covalent radii and 0.7 Å of both atoms' shortest: Sn–O 3.8 per nm² at 1.99–2.24 Å, O–Ba 19.0 per nm² at 2.50–3.03 Å, La–O 7.6 per nm² at 2.56–2.85 Å", "structure": {"cell_A": [[7.252, 0.0, 0.0], [0.0, 7.252, 0.0], [0.0, 0.0, 56.0]], "symbols": "Ba Ba O O O O O Ba Ba Si Si O O O O Ba Ba Ba Ba O O O O O O Ba Ba Si Si O O O O Ba Ba Ba Ba O O O O O O Ba Ba Si Si O O O O Ba Ba Ba Ba O O O O O O Ba Ba Si Si O O O O Ba Ba O La Sn O O O O O O O La La Sn Sn O O O O O O O La La Sn Sn O O O O O O O La La Sn Sn O O O O O O O La La Sn Sn O O O O O O O La La Sn Sn O O O O O O O La La Sn Sn O O O O O O O La Sn", "substrate_atoms": 72, "positions_from_the_learned_potential_A": [[6.09, 1.93, 7.12], [1.16, 5.32, 7.12], [7.24, 7.24, 7.06], [4.51, 1.06, 8.82], [6.27, 4.45, 8.72], [2.74, 6.19, 8.81], [0.99, 2.77, 8.73], [0.0, 0.0, 9.84], [3.63, 3.63, 9.79], [0.0, 3.62, 9.72], [3.63, 7.25, 9.7], [6.38, 2.66, 10.73], [4.6, 6.38, 10.72], [0.88, 4.6, 10.72], [2.65, 0.86, 10.73], [2.31, 5.93, 12.53], [4.94, 1.32, 12.53], [1.32, 2.31, 12.53], [5.93, 4.94, 12.53], [3.63, 3.63, 12.53], [0.0, 0.0, 12.53], [0.93, 4.55, 14.36], [2.7, 0.93, 14.36], [6.32, 2.7, 14.36], [4.55, 6.32, 14.36], [3.63, 3.63, 15.34], [0.0, 0.0, 15.34], [3.63, 0.0, 15.34], [0.0, 3.63, 15.34], [2.7, 6.32, 16.32], [0.93, 2.7, 16.32], [4.55, 0.93, 16.32], [6.32, 4.55, 16.32], [5.93, 2.31, 18.15], [1.32, 4.94, 18.15], [4.94, 5.93, 18.15], [2.31, 1.32, 18.15], [0.0, 0.0, 18.15], [3.63, 3.63, 18.15], [4.55, 0.93, 19.98], [6.32, 4.55, 19.98], [2.7, 6.32, 19.98], [0.93, 2.7, 19.98], [0.0, 0.0, 20.96], [3.63, 3.63, 20.96], [0.0, 3.63, 20.96], [3.63, 0.0, 20.96], [6.32, 2.7, 21.94], [4.55, 6.32, 21.94], [0.93, 4.55, 21.94], [2.7, 0.93, 21.94], [2.32, 5.95, 23.76], [4.94, 1.32, 23.76], [1.3, 2.31, 23.77], [5.94, 4.95, 23.78], [3.59, 3.66, 23.7], [0.05, 7.22, 23.76], [0.92, 4.48, 25.82], [2.68, 0.94, 25.68], [6.31, 2.72, 25.41], [4.64, 6.47, 25.63], [3.6, 3.7, 26.45], [0.12, 7.18, 26.54], [3.7, 0.1, 26.65], [7.1, 3.51, 26.63], [2.88, 6.34, 27.65], [0.49, 2.41, 27.64], [4.59, 1.1, 27.61], [6.02, 4.33, 27.53], [5.34, 6.18, 29.37], [1.95, 1.59, 29.61], [3.42, 3.91, 28.96], [6.73, 0.39, 48.82], [3.6, 4.03, 48.94], [1.74, 4.02, 48.35], [1.54, 0.39, 48.13], [4.04, 2.54, 47.74], [6.91, 5.69, 47.68], [6.92, 2.34, 47.67], [4.04, 5.52, 47.74], [5.28, 0.4, 47.0], [1.81, 2.17, 46.66], [1.8, 5.86, 46.66], [5.46, 5.82, 46.28], [5.46, 2.22, 46.28], [5.46, 4.02, 45.4], [1.82, 4.02, 45.16], [6.95, 1.91, 44.92], [3.95, 6.11, 44.94], [3.95, 1.92, 44.94], [6.95, 6.13, 44.92], [1.83, 0.39, 44.53], [3.59, 4.02, 43.67], [0.06, 4.02, 43.67], [0.04, 0.39, 43.61], [3.62, 0.39, 43.63], [5.45, 0.39, 42.71], [5.45, 4.02, 42.22], [0.34, 6.15, 42.23], [3.31, 1.88, 42.23], [3.32, 6.16, 42.21], [0.33, 1.87, 42.22], [1.82, 4.02, 41.73], [5.45, 5.83, 40.83], [5.45, 2.2, 40.83], [1.82, 2.21, 40.83], [1.83, 5.83, 40.83], [1.83, 0.39, 39.93], [5.45, 0.39, 39.44], [3.31, 5.51, 39.44], [0.34, 2.53, 39.44], [0.33, 5.5, 39.45], [3.32, 2.54, 39.45], [5.45, 4.02, 38.95], [0.01, 0.39, 38.05], [3.64, 0.39, 38.05], [3.64, 4.02, 38.05], [0.01, 4.02, 38.05], [1.82, 4.02, 37.15], [1.83, 0.39, 36.66], [3.97, 2.53, 36.67], [6.93, 5.51, 36.67], [6.94, 2.54, 36.65], [3.96, 5.5, 36.66], [5.45, 0.39, 36.17], [1.89, 2.21, 35.25], [1.85, 5.77, 35.29], [5.44, 5.84, 35.28], [5.44, 2.23, 35.31], [5.39, 4.03, 34.38], [1.87, 3.99, 33.82], [6.97, 1.93, 33.98], [3.88, 6.16, 33.91], [4.01, 1.82, 33.9], [7.06, 6.18, 33.99], [1.84, 0.5, 33.11], [3.64, 4.03, 32.3], [7.14, 3.98, 32.53], [7.17, 0.48, 32.63], [3.77, 0.35, 32.46], [5.58, 6.86, 31.86], [5.55, 4.21, 30.92], [0.57, 6.49, 29.14], [3.95, 1.89, 31.13], [3.14, 6.34, 30.88], [7.13, 1.8, 31.11], [1.54, 4.06, 30.92], [5.57, 2.57, 29.44], [2.1, 5.32, 29.47]], "relaxed_positions_A": [[6.09, 1.93, 7.12], [1.16, 5.32, 7.12], [7.24, 7.24, 7.06], [4.51, 1.06, 8.82], [6.27, 4.45, 8.72], [2.74, 6.19, 8.81], [0.99, 2.77, 8.73], [0.0, 0.0, 9.84], [3.63, 3.63, 9.79], [0.0, 3.62, 9.72], [3.63, 7.25, 9.7], [6.38, 2.66, 10.73], [4.6, 6.38, 10.72], [0.88, 4.6, 10.72], [2.65, 0.86, 10.73], [2.31, 5.93, 12.53], [4.94, 1.32, 12.53], [1.32, 2.31, 12.53], [5.93, 4.94, 12.53], [3.63, 3.63, 12.53], [0.0, 0.0, 12.53], [0.93, 4.55, 14.36], [2.7, 0.93, 14.36], [6.32, 2.7, 14.36], [4.55, 6.32, 14.36], [3.63, 3.63, 15.34], [0.0, 0.0, 15.34], [3.63, 0.0, 15.34], [0.0, 3.63, 15.34], [2.7, 6.32, 16.32], [0.93, 2.7, 16.32], [4.55, 0.93, 16.32], [6.32, 4.55, 16.32], [5.93, 2.31, 18.15], [1.32, 4.94, 18.15], [4.94, 5.93, 18.15], [2.31, 1.32, 18.15], [0.0, 0.0, 18.15], [3.63, 3.63, 18.15], [4.55, 0.93, 19.98], [6.32, 4.55, 19.98], [2.7, 6.32, 19.98], [0.93, 2.7, 19.98], [0.0, 0.0, 20.96], [3.63, 3.63, 20.96], [0.0, 3.63, 20.96], [3.63, 0.0, 20.96], [6.32, 2.7, 21.94], [4.55, 6.32, 21.94], [0.93, 4.55, 21.94], [2.7, 0.93, 21.94], [2.32, 5.95, 23.78], [4.94, 1.31, 23.76], [1.3, 2.31, 23.78], [5.94, 4.95, 23.79], [3.6, 3.67, 23.69], [0.05, 7.22, 23.74], [0.91, 4.48, 25.81], [2.68, 0.94, 25.67], [6.31, 2.72, 25.41], [4.64, 6.47, 25.63], [3.6, 3.7, 26.47], [0.12, 7.18, 26.56], [3.69, 0.1, 26.66], [7.1, 3.51, 26.62], [2.87, 6.35, 27.64], [0.51, 2.41, 27.63], [4.58, 1.11, 27.61], [6.02, 4.34, 27.52], [5.34, 6.19, 29.37], [1.96, 1.6, 29.61], [3.42, 3.93, 28.96], [6.73, 0.38, 48.83], [3.6, 4.02, 48.95], [1.74, 4.01, 48.36], [1.54, 0.38, 48.14], [4.04, 2.53, 47.75], [6.9, 5.68, 47.69], [6.92, 2.34, 47.68], [4.04, 5.52, 47.75], [5.28, 0.39, 47.01], [1.81, 2.16, 46.67], [1.8, 5.85, 46.67], [5.46, 5.81, 46.29], [5.46, 2.22, 46.29], [5.46, 4.02, 45.41], [1.82, 4.01, 45.17], [6.95, 1.9, 44.93], [3.94, 6.11, 44.95], [3.95, 1.92, 44.95], [6.95, 6.12, 44.93], [1.83, 0.39, 44.54], [3.59, 4.01, 43.68], [0.06, 4.01, 43.68], [0.04, 0.39, 43.62], [3.62, 0.39, 43.64], [5.45, 0.39, 42.72], [5.45, 4.01, 42.23], [0.34, 6.15, 42.24], [3.31, 1.88, 42.24], [3.32, 6.16, 42.22], [0.33, 1.87, 42.23], [1.82, 4.01, 41.74], [5.45, 5.83, 40.84], [5.45, 2.2, 40.84], [1.82, 2.2, 40.84], [1.83, 5.83, 40.84], [1.83, 0.39, 39.94], [5.45, 0.39, 39.45], [3.31, 5.51, 39.45], [0.34, 2.52, 39.45], [0.33, 5.49, 39.46], [3.32, 2.53, 39.46], [5.45, 4.01, 38.96], [0.01, 0.38, 38.06], [3.64, 0.39, 38.06], [3.64, 4.01, 38.06], [0.01, 4.01, 38.06], [1.82, 4.01, 37.16], [1.83, 0.39, 36.67], [3.97, 2.52, 36.68], [6.93, 5.51, 36.68], [6.94, 2.53, 36.66], [3.96, 5.49, 36.67], [5.45, 0.39, 36.18], [1.89, 2.2, 35.25], [1.85, 5.77, 35.29], [5.44, 5.83, 35.28], [5.44, 2.22, 35.32], [5.39, 4.03, 34.4], [1.87, 3.98, 33.82], [6.96, 1.92, 33.98], [3.89, 6.15, 33.91], [4.01, 1.83, 33.9], [7.06, 6.17, 33.99], [1.85, 0.5, 33.12], [3.64, 4.02, 32.31], [7.14, 3.97, 32.54], [7.17, 0.47, 32.63], [3.77, 0.35, 32.47], [5.58, 6.88, 31.86], [5.56, 4.22, 30.9], [0.57, 6.49, 29.14], [3.96, 1.89, 31.13], [3.13, 6.36, 30.87], [7.14, 1.79, 31.11], [1.55, 4.06, 30.93], [5.58, 2.57, 29.45], [2.1, 5.33, 29.48]], "largest_force_eV_per_A": 0.035}, "notes_on_the_results": {"warnings": ["Alone, the slab of Ba₃SiO₅ has states deep in its gap, as a face that isn't fully reconstructed does. Its bare levels, the dipole and the work may therefore be far from a real surface's, and so may the line-up where the crystals hardly bond.", "The slab of La₂Sn₂O₇ carries a field, by which its levels are put 0.50 eV lower at the interface than in its middle. The values are less sure for that.", "In the slab of La₂Sn₂O₇, the elements' potentials have shifted from the bulk's by amounts that differ by 0.38 eV, and their mean places its edges.", "Alone, the slab of La₂Sn₂O₇ has states deep in its gap, as a face that isn't fully reconstructed does. Its bare levels, the dipole and the work may therefore be far from a real surface's, and so may the line-up where the crystals hardly bond.", "The joined cell has next to no gap in r²SCAN, so the offsets depend on how the states there are filled.", "The joined cell has rearranged, moving an atom of O in La₂Sn₂O₇ by 2.0 Å, and another search could end elsewhere.", "Alone, the slab of La₂Sn₂O₇ has rearranged, moving an atom of O by 2.7 Å. Its bare levels are that slab's, and the work is measured against it.", "The comparison with measurements ranked the pairs of endings by their works of separation less the learned potential's costs of cutting their faces, and wasn't repeated with this ranking."]}, "run_times": ["structure search with the learned potential PET-MAD and D3 (149 atoms): 574 s on 16 vCPUs (Intel Xeon).", "r²SCAN+rVV10 potentials and edges of a bulk crystal in our DFT code, 2 runs (18 to 22 atoms): 7 to 9 s each on 16 vCPUs (AMD EPYC).", "HSE06 band edges of a bulk crystal in our DFT code (18 atoms): 22 s on 16 vCPUs (Intel Xeon).", "HSE06 band edges of a bulk crystal in our DFT code (22 atoms): 20 s on 60 vCPUs (AMD EPYC).", "r²SCAN+rVV10 relaxation of a slab in our DFT code, 7 runs (72 to 149 atoms): 45 to 1,119 s each on 16 vCPUs (AMD EPYC, Intel Xeon).", "r²SCAN+rVV10 single point of a slab in our DFT code, 7 runs (72 to 149 atoms): 47 to 288 s each on 16 vCPUs (AMD EPYC, Intel Xeon).", "r²SCAN+rVV10 single points of two or three slabs that differ in their far faces, for the ranking, in our DFT code, 2 runs (77 atoms): 130 to 156 s each on 16 vCPUs (Intel Xeon).", "HSE06 band edges of Ba₃SiO₅, at listed points and over the zone, in our DFT code (18 atoms): 20 s on 16 vCPUs (AMD EPYC).", "HSE06 band edges of La₂Sn₂O₇, at listed points and over the zone, in our DFT code (22 atoms): 28 s on 16 vCPUs (AMD EPYC)."]}